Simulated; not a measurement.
{"film": "amorphous InGaZnO₄ of low density (4.75 g/cm³)", "defect": "two H in an oxygen vacancy", "series": "Pairs of H in oxygen vacancies in amorphous InGaZnO₄ of low density (4.75 g/cm³), from site to site", "method": "Plane-wave PAW DFT in our DFT code, at the one k-point (¼, ¼, ¼) and at the film's own fixed lattice. r²SCAN found the structures, with the middle of a smooth cutoff at 330 eV in the searches and then at 540 eV. HSE06, DD-PBE0 and HISS are single points at those structures, at 510 eV. DD-PBE0 has 1/ε∞ = 0.337 of exact exchange, by the film's calculated ε∞, and HISS is a double range-separated hybrid. An even number of electrons was relaxed without spin, and then tested for a lower magnetic state in r²SCAN, but in the hybrids only at saddles with a narrow gap. \"HSE06, relaxed\" is no single point, but has each structure converged again in HSE06. At each charge DFT relaxed starting structures about the site, and for a full shell that stayed there a learned potential proposed more. The lowest form at the site was taken, which needn't be the lowest in the cell. Where hops were searched, it then settled, step by step, into any lower minimum that it reaches with its electrons kept, either over less than 0.2 eV or, if that minimum is no hop away, by a way no higher than its lowest hop. Values are for the settled form unless they say otherwise. At charge 0 only forms with both H on metals were searched, and others may lie lower. At +2, which was searched less widely, the pair is H₂, or one H on metal with a hydroxyl near it. A hop moves an O or H by over 1.5 Å to another site, or changes what an H is bonded to. It keeps any trapped electrons at every minimum and saddle on its way, and in r²SCAN has a barrier back of at least 0.15 eV. Its barrier is r²SCAN's highest saddle over the start, with no zero-point energy or correction for images. Where it has several, those within 0.1 eV of that one were tested too, and some lower ones, as where its prefactor is large. Its rate adds the waiting time over any of them that lengthens the wait by a quarter or more in some method. An untested one may still be the slowest. A rate is along that one way, and counts no time in any minimum but the start. A hop's end may fall further. A single hop may be undone, so these aren't the activation energies of diffusion. Climbing-image nudged elastic bands (NEBs) ran towards the likeliest neighbouring minima. A saddle was sought at each hump, and any that converged was relaxed down both sides, until saddles, or NEBs with no hump, joined the two ends, or a few rounds had run. The lowest hops found are given, with each sort of end in turn. Rates are from harmonic transition-state theory with quantum modes and no thermal expansion, times Skodje and Truhlar's tunnelling factor for a parabolic barrier. A prefactor is one saddle's rate divided by exp(−barrier/kT), so it includes the zero-point energy, which the barrier leaves out. Every method's rate has r²SCAN's prefactor, in which any other mode within 15 cm⁻¹ of zero counts as 15. The modes are the whole cell's, at the lower cutoff. Structures and charges are r²SCAN's. In, Ga and Zn count as bonded to O within 2.65, 2.35 and 2.5 Å, and to H within 2.45, 2.2 and 2.25. A bond to O is broken or made if it passes that by 0.15 Å on both sides. Coordinates are in Å from the O, the vacant site, the H or the middle of two H.", "film's_making": "The film is modelled by 8 cubic, periodic and stoichiometric cells of 168 atoms, with no surface and no hydrogen of their own. A learned potential cooled each from a melt, at 10 K/ps from 1,900 to 700 K, in a swollen box that it then released, which left it less dense, with wider voids. r²SCAN relaxed the cells to zero pressure, though a cube keeps a shear stress of about 1 GPa, and aged them: it put a vacancy (neutral, and +2) or a proton at each O, or a hydride beside each metal atom, relaxed, undid that and relaxed again, and kept any form that was over 0.04 eV lower with no O–O or metal–metal bond. A wider search can still find lower ones. A sputtered or ALD film isn't made so, and its structure may differ.", "known_errors": "At 34 sites r²SCAN's search was repeated with twice the effort and another seed. Of their 50 lowest barriers, 37 stayed within 0.05 eV. The rest moved by a median of 24%, and three several-fold, mostly as the defect began in another form. At the full cutoff and with opposite finite differences, 12 hops' r²SCAN prefactors moved by 0.08 of a decade (root mean square; 20%), but the harmonic approximation itself wasn't tested. Converged again in cells eight times as large, in r²SCAN at the lower cutoff, 61 barriers moved by 0.10 eV (root mean square; 12% of their mean), and most where the defect rearranges the film widely. Nine more had saddles whose filled level lay over r²SCAN's conduction edge or within 0.3 eV of it, and at least four of those ionised. Even with their electrons kept at the defect, the nine fell by 25% on average (17% in HSE06 at those structures), and two by over 75%. At the same structures, 31 r²SCAN barriers differed in VASP by 0.05 eV (root mean square; 6%). Against the RPA at the same structures, 36 barriers of defects with H were on average 12% lower in r²SCAN, and 7 to 8% in HSE06 and DD-PBE0, while HISS's scattered by 12%. For 24 of bare vacancies, the root mean square difference was 5% in HSE06 and DD-PBE0, 10% in r²SCAN and 14% in HISS.", "lab_check": "We found no measured barrier or rate that is known to be this defect's, so these values are unchecked. Models of films' anneals and transistors' drift that were built on like calculations have missed their tests against measurements.", "cell": {"atoms": "In24 Ga24 Zn24 O96", "side_Å": 13.74, "film's_density_g/cm³": 4.75}, "site": "cell 7, site 148 (InGaZn), an O that was chosen at random, apart from its cell's others", "charges": [{"charge": "0", "start": {"vacant_O_site_in_the_perfect_film": {"its_metals_(and_how_many_O_each_has)": "Ga at 1.83 Å (4 O), Zn at 2.00 Å (4 O), In at 2.06 Å (5 O)", "Bader_charge_e": -1.28, "electron's_potential_energy_over_the_mean_at_O_eV": -0.08}, "hydrogen_is": "two H on metals", "hydrogen": [{"nearest_O_Å": 2.726, "its_metals": "Ga at 1.53 Å (3 O)", "other_H_Å": 2.005, "Bader_charge_e": -0.36}, {"nearest_O_Å": 2.729, "its_metals": "In at 1.75 Å (4 O), Zn at 1.76 Å (3 O)", "other_H_Å": 2.005, "Bader_charge_e": -0.39}]}, "search": "31 relaxations at neighbouring places, 21 NEBs and 33 saddles", "hops": [{"hop": "H moves among the metals", "saddles_on_the_way": 2, "H_moves_Å": [1.15, 4.12], "film's_change": {"furthest_move": "In by 0.73 Å", "move_over_0.5_Å": "1 In and 1 O", "bonds_broken": "1 Ga–O"}, "saddle": {"its_unstable_mode_moves_most": "H", "hydrogen": [{"nearest_O_Å": 2.769, "its_metals": "Ga at 1.62 Å (3 O), In at 2.17 Å (4 O)", "other_H_Å": 2.61, "Bader_charge_e": -0.44}, {"nearest_O_Å": 2.495, "its_metals": "In at 1.88 Å (4 O), In at 2.27 Å (4 O)", "other_H_Å": 2.61, "Bader_charge_e": -0.43}], "atoms_within_3.5_Å_of_the_moving_H_xyz": "H 0.00 0.00 0.00; In 1.52 0.96 0.56; In 0.81 -1.88 -0.98; O 2.11 -1.22 0.52; H -0.69 -2.47 0.47; O 1.47 1.97 -1.23; O 0.80 -0.78 -2.71; O 1.66 1.45 2.56", "imaginary_wavenumber_cm⁻¹": 80}, "end": {"hydrogen_is": "two H on metals", "hydrogen": [{"nearest_O_Å": 2.784, "its_metals": "Ga at 1.64 Å (3 O), In at 2.24 Å (4 O)", "other_H_Å": 3.894, "Bader_charge_e": -0.45}, {"nearest_O_Å": 2.88, "its_metals": "In at 1.74 Å (4 O)", "other_H_Å": 3.894, "Bader_charge_e": -0.35}]}, "end_over_the_start_eV": {"r²SCAN": 0.4, "HSE06": 0.52, "DD-PBE0": 0.58, "HISS": 0.63, "HSE06, relaxed": 0.5}, "barrier_eV": {"r²SCAN": 0.61, "HSE06": 0.72, "DD-PBE0": 0.74, "HISS": 0.79, "HSE06, relaxed": 0.72}, "barrier's_range_across_methods": {"eV": 0.18, "percent_of_their_mean": 25}, "zero-point_change_eV": -0.07, "rates": {"100 °C": {"prefactor_THz": 49.0, "log10_of_the_rate_per_second": {"r²SCAN": 5.4, "HSE06": 4.0, "DD-PBE0": 3.7, "HISS": 3.1, "HSE06, relaxed": 3.9}, "range_in_decades": 2.4, "H's_rate_over_D's": 1.7}, "250 °C": {"prefactor_THz": 31.0, "log10_of_the_rate_per_second": {"r²SCAN": 7.6, "HSE06": 6.6, "DD-PBE0": 6.3, "HISS": 5.9, "HSE06, relaxed": 6.5}, "range_in_decades": 1.7, "H's_rate_over_D's": 1.4}, "400 °C": {"prefactor_THz": 24.0, "log10_of_the_rate_per_second": {"r²SCAN": 8.8, "HSE06": 8.0, "DD-PBE0": 7.8, "HISS": 7.5, "HSE06, relaxed": 8.0}, "range_in_decades": 1.3, "H's_rate_over_D's": 1.3}}}, {"hop": "from two H on metals to one H on metal and a hydroxyl", "saddles_on_the_way": 1, "H_moves_Å": [0.23, 1.51], "film's_change": {"furthest_move": "In by 0.30 Å"}, "saddle": {"its_unstable_mode_moves_most": "H", "hydrogen": [{"nearest_O_Å": 2.798, "its_metals": "Ga at 1.53 Å (3 O)", "other_H_Å": 2.575, "Bader_charge_e": -0.38}, {"nearest_O_Å": 1.39, "next_O_Å": 2.58, "between_those_O_Å": 2.9, "nearest_O's_metals": "Ga at 1.85 Å (4 O), In at 2.22 Å (5 O), In at 2.40 Å (6 O)", "its_metals": "In at 1.92 Å (3 O), Zn at 2.06 Å (3 O)", "other_H_Å": 2.575, "Bader_charge_e": 0.03}], "atoms_within_3.5_Å_of_the_moving_H_xyz": "H 0.00 0.00 0.00; O 0.01 -1.37 -0.24; In 0.47 1.67 -0.83; Zn 0.65 0.72 1.82; Ga -0.94 -1.82 1.28; H -1.77 1.44 1.20; O 1.91 0.26 -1.71; In 0.37 -1.08 -2.41; O 2.29 -0.14 1.37; In 2.42 -1.33 -0.25; O -0.48 -0.69 2.71; O -1.05 0.35 -2.68; Ga -2.89 0.58 0.62; O -2.72 -1.28 1.11; O 1.61 3.08 0.20", "imaginary_wavenumber_cm⁻¹": 1111}, "end": {"hydrogen_is": "one H on metal and a hydroxyl", "hydrogen": [{"nearest_O_Å": 2.778, "its_metals": "Ga at 1.53 Å (3 O)", "other_H_Å": 2.823, "Bader_charge_e": -0.37}, {"nearest_O_Å": 1.001, "next_O_Å": 2.64, "between_those_O_Å": 2.98, "nearest_O's_metals": "Ga at 1.90 Å (4 O), In at 2.35 Å (5 O), In at 2.58 Å (6 O)", "other_H_Å": 2.823, "Bader_charge_e": 0.48}], "trapped_electrons": {"of_the_highest_filled_level": "In with 3 O has 24% (and gains 0.84 e), Zn with 3 O has 10% (and gains 0.23 e)", "closest_of_those_metals": "In–Zn at 2.69 Å, against 3.03 in the perfect film"}}, "end_over_the_start_eV": {"r²SCAN": 0.45, "HSE06": 0.42, "DD-PBE0": 0.5, "HISS": 0.63, "HSE06, relaxed": 0.42}, "barrier_eV": {"r²SCAN": 0.87, "HSE06": 0.92, "DD-PBE0": 1.01, "HISS": 1.13, "HSE06, relaxed": 0.92}, "barrier's_range_across_methods": {"eV": 0.26, "percent_of_their_mean": 26}, "zero-point_change_eV": -0.07, "rates": {"100 °C": {"prefactor_THz": 110.0, "log10_of_the_rate_per_second": {"r²SCAN": 2.3, "HSE06": 1.7, "DD-PBE0": 0.4, "HISS": -1.2, "HSE06, relaxed": 1.6}, "range_in_decades": 3.4, "H's_rate_over_D's": 3.2}, "250 °C": {"prefactor_THz": 45.0, "log10_of_the_rate_per_second": {"r²SCAN": 5.3, "HSE06": 4.8, "DD-PBE0": 3.9, "HISS": 2.8, "HSE06, relaxed": 4.8}, "range_in_decades": 2.5, "H's_rate_over_D's": 2.1}, "400 °C": {"prefactor_THz": 31.0, "log10_of_the_rate_per_second": {"r²SCAN": 7.0, "HSE06": 6.6, "DD-PBE0": 5.9, "HISS": 5.1, "HSE06, relaxed": 6.6}, "range_in_decades": 1.9, "H's_rate_over_D's": 1.8}}}, {"hop": "from two H on metals to H₂", "saddles_on_the_way": 1, "H_moves_Å": [3.37, 3.93], "film's_change": {"furthest_move": "In by 0.59 Å", "move_over_0.5_Å": "1 In"}, "saddle": {"its_unstable_mode_moves_most": "H", "hydrogen": [{"nearest_O_Å": 2.446, "its_metals": "Ga at 1.79 Å (3 O)", "other_H_Å": 0.839, "Bader_charge_e": -0.17}, {"nearest_O_Å": 2.812, "its_metals": "Ga at 2.07 Å (3 O), In at 2.40 Å (3 O)", "other_H_Å": 0.839, "Bader_charge_e": 0.06}], "atoms_within_3.5_Å_of_the_moving_H_xyz": "H 0.00 0.00 0.00; H -0.68 0.03 0.49; Ga -1.68 -1.14 -0.43; Zn 2.06 -0.64 0.91; In 1.77 0.27 -1.60; O 0.87 -2.04 1.72; O -1.98 -0.58 -2.13; O -1.28 -2.83 0.08; O -3.10 -0.28 0.27; O 2.24 0.76 2.23; Ga 0.57 -3.23 0.32; O -0.47 -0.09 3.34; Zn -0.83 -1.89 2.80", "imaginary_wavenumber_cm⁻¹": 381}, "end": {"hydrogen_is": "H₂", "hydrogen": [{"nearest_O_Å": 2.926, "other_H_Å": 0.747, "Bader_charge_e": -0.01}, {"nearest_O_Å": 2.885, "other_H_Å": 0.747, "Bader_charge_e": 0.01}], "trapped_electrons": {"of_the_highest_filled_level": "In with 4 O has 18% (and gains 0.63 e), Ga with 3 O has 18% (and gains 0.58 e)", "closest_of_those_metals": "In–Ga at 2.94 Å, against 3.49 in the perfect film"}}, "end_over_the_start_eV": {"r²SCAN": -0.09, "HSE06": -0.06, "DD-PBE0": 0.07, "HISS": 0.16, "HSE06, relaxed": -0.06}, "barrier_eV": {"r²SCAN": 1.08, "HSE06": 1.13, "DD-PBE0": 1.24, "HISS": 1.34, "HSE06, relaxed": 1.12}, "barrier's_range_across_methods": {"eV": 0.26, "percent_of_their_mean": 22}, "zero-point_change_eV": -0.03, "rates": {"100 °C": {"prefactor_THz": 68.0, "log10_of_the_rate_per_second": {"r²SCAN": -0.8, "HSE06": -1.4, "DD-PBE0": -2.9, "HISS": -4.3, "HSE06, relaxed": -1.3}, "range_in_decades": 3.4, "H's_rate_over_D's": 1.3}, "250 °C": {"prefactor_THz": 67.0, "log10_of_the_rate_per_second": {"r²SCAN": 3.4, "HSE06": 2.9, "DD-PBE0": 1.9, "HISS": 0.9, "HSE06, relaxed": 3.0}, "range_in_decades": 2.5, "H's_rate_over_D's": 1.3}, "400 °C": {"prefactor_THz": 68.0, "log10_of_the_rate_per_second": {"r²SCAN": 5.7, "HSE06": 5.4, "DD-PBE0": 4.5, "HISS": 3.8, "HSE06, relaxed": 5.5}, "range_in_decades": 1.9, "H's_rate_over_D's": 1.3}}}]}], "note_on_the_runs": "A run of rough relaxations has up to four, with the time of all and the steps of the longest.", "run_times": ["rough r²SCAN relaxations of a search, in our DFT code, 8 runs (169 atoms): 345 to 1,032 s each on 8 vCPUs (AMD EPYC).", "rough r²SCAN bands, with their saddles and descents, in our DFT code, 21 runs (169 atoms): 491 to 3,455 s each on 8 vCPUs (AMD EPYC, Intel Xeon).", "r²SCAN saddle search and single point, in our DFT code, 3 runs (169 atoms): 308 to 353 s each on 8 vCPUs (AMD EPYC).", "single points in HSE06, DD-PBE0, HISS, with the search for lower states, in our DFT code, 5 runs (169 atoms): 49 to 102 s each on one H200.", "HSE06 saddle search and single point, in our DFT code, 3 runs (169 atoms): 37 to 61 s each on one H200.", "r²SCAN relaxation and single point, in our DFT code, 3 runs (169 atoms): 219 to 367 s each on 8 vCPUs (AMD EPYC).", "HSE06 relaxation and single point, in our DFT code, 3 runs (169 atoms): 23 to 29 s each on one H200.", "the whole cell's rough r²SCAN force constants, by finite differences, in our DFT code, 4 runs (169 atoms): 209 to 270 s each on one H200.", "single points in HSE06, DD-PBE0, HISS, with the search for lower states, in our DFT code (169 atoms): 56 s on one H100."]}